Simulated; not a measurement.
{"material": "CaNiN", "structure_type": "space group P4_2/mmc", "space_group": "P4_2/mmc (131)", "method": "Plane-wave PAW DFT, on a perfect, fully ordered crystal. r²SCAN, PBEsol and RPBE each relaxed it at 0 K within its space group, and searched its primitive cell for a lower electronic or magnetic state. Each keeps its own lattice. The main method is r²SCAN, whose lattice and moments any further method takes, with no such search. Spin–orbit coupling is left out unless it's named. The values are thermal means at 295 K over the interpolated bands' Fermi surface, of both spins. ρλ is the resistivity times the mean free path if every state has the same path, and at equal specularity and reflection a lower one usually means that walls and grain boundaries cost less. Its mean is that of the mean conductivity. The ballistic conductance is per area of the named plane. Sheets are counted in the double-zone scheme where the space group sticks bands together. A separate HSE06 run did search for a lower state, and the doubts give its result. These values have no lab check of their own.", "conventional_cell_by_method": {"r²SCAN": {"a_A": 3.528, "c_A": 7.0354}, "PBEsol": {"a_A": 3.5107, "c_A": 6.9679}, "RPBE": {"a_A": 3.5868, "c_A": 7.1829}}, "primitive_cell_in_r²SCAN": {"vectors_A": [[3.528, 0.0, 0.0], [0.0, 3.528, 0.0], [0.0, 0.0, 7.0354]], "fractional_sites": [["Ca", 0.0, 0.0, 0.25], ["Ca", 0.0, 0.0, 0.75], ["Ni", 0.5, 0.5, 0.0], ["Ni", 0.5, 0.5, 0.5], ["N", 0.0, 0.5, 0.0], ["N", 0.5, 0.0, 0.5]]}, "doubts": ["Some of these results are doubtful; see the notes after them."], "by_method": {"r²SCAN": {"rho_lambda_1e-16_ohm_m2": {"along a": 9.44, "along c": 342.0, "mean": 14.0}, "ballistic_conductance_1e15_S_m2": {"(001)": 0.0654, "(100)": 0.604, "(110)": 0.736, "(101)": 0.541, "(111)": 0.695, "mean over all planes": 0.537}, "area_of_both_spins_per_A2": 21.9, "mean_speed_1e5_m_s": 4.69, "states_per_eV_and_atom": 0.426}, "PBEsol": {"rho_lambda_1e-16_ohm_m2": {"along a": 9.47, "along c": 254.0, "mean": 14.0}, "ballistic_conductance_1e15_S_m2": {"(001)": 0.0732, "(100)": 0.606, "(110)": 0.733, "(101)": 0.544, "(111)": 0.692, "mean over all planes": 0.538}, "area_of_both_spins_per_A2": 21.9, "mean_speed_1e5_m_s": 4.55, "states_per_eV_and_atom": 0.432}, "RPBE": {"rho_lambda_1e-16_ohm_m2": {"along a": 9.73, "along c": 386.0, "mean": 14.4}, "ballistic_conductance_1e15_S_m2": {"(001)": 0.0629, "(100)": 0.588, "(110)": 0.713, "(101)": 0.528, "(111)": 0.673, "mean over all planes": 0.52}, "area_of_both_spins_per_A2": 21.2, "mean_speed_1e5_m_s": 4.29, "states_per_eV_and_atom": 0.478}, "r²SCAN with spin–orbit coupling": {"rho_lambda_1e-16_ohm_m2": {"along a": 9.45, "along c": 360.0, "mean": 14.0}, "ballistic_conductance_1e15_S_m2": {"(001)": 0.0611, "(100)": 0.6, "(110)": 0.736, "(101)": 0.538, "(111)": 0.694, "mean over all planes": 0.536}, "area_of_both_spins_per_A2": 21.9, "mean_speed_1e5_m_s": 4.66, "states_per_eV_and_atom": 0.428}, "LAK": {"rho_lambda_1e-16_ohm_m2": {"along a": 9.39, "along c": 367.0, "mean": 13.9}, "ballistic_conductance_1e15_S_m2": {"(001)": 0.0641, "(100)": 0.606, "(110)": 0.74, "(101)": 0.543, "(111)": 0.698, "mean over all planes": 0.539}, "area_of_both_spins_per_A2": 22.0, "mean_speed_1e5_m_s": 4.66, "states_per_eV_and_atom": 0.43}, "TASK": {"rho_lambda_1e-16_ohm_m2": {"along a": 9.31, "along c": 420.0, "mean": 13.8}, "ballistic_conductance_1e15_S_m2": {"(001)": 0.0594, "(100)": 0.605, "(110)": 0.748, "(101)": 0.542, "(111)": 0.706, "mean over all planes": 0.543}, "area_of_both_spins_per_A2": 22.1, "mean_speed_1e5_m_s": 5.04, "states_per_eV_and_atom": 0.4}, "HSE06": {"rho_lambda_1e-16_ohm_m2": {"along a": 9.25, "along c": 542.0, "mean": 13.8}, "ballistic_conductance_1e15_S_m2": {"(001)": 0.0618, "(100)": 0.616, "(110)": 0.751, "(101)": 0.552, "(111)": 0.708, "mean over all planes": 0.545}, "area_of_both_spins_per_A2": 22.2, "mean_speed_1e5_m_s": 5.87, "states_per_eV_and_atom": 0.347}}, "mean_rho_lambda": {"range_across_methods_as_percent_of_their_mean": 4.8, "over_copper's_in_the_same_functional": {"r²SCAN": 2.13, "PBEsol": 2.14, "RPBE": 2.08, "r²SCAN with spin–orbit coupling": 2.12, "LAK": 2.11, "TASK": 2.1, "HSE06": 2.09}}, "sheets_in_r²SCAN_at_0_K_with_at_least_1_percent_of_the_area": [{"copies": 1, "form": "open", "percent_of_the_area": 42.0, "mean_speed_1e5_m_s": 4.49}, {"copies": 1, "form": "open", "percent_of_the_area": 41.0, "mean_speed_1e5_m_s": 5.0}, {"copies": 1, "form": "open", "percent_of_the_area": 11.0, "mean_speed_1e5_m_s": 4.21}, {"copies": 1, "form": "open", "percent_of_the_area": 5.5, "mean_speed_1e5_m_s": 4.69}], "percent_of_the_projected_states_within_0.1_eV_of_the_Fermi_level_in_r²SCAN": {"Ca s": 3, "Ca p": 1, "Ca d": 6, "Ni p": 3, "Ni d": 55, "N p": 33}, "notes_on_the_results": {"doubts": ["In HSE06 the program warned of a possible lower state, with a gap or unpaired spins, though true metals can get that warning too. A search of the primitive cell found one 88 meV an atom lower, with moments of up to 0.75 µB. All other HSE06 values here are of the higher state. In HSE06 the lower one's mean ρλ is 26.2e-16 Ω m², or 1.91 times the higher one's. Hybrids tend to overstate metals' magnetism, and no finer mesh was tried, so the real crystal may have no such state."]}, "run_times": ["r²SCAN relaxation of the crystal, with a search for lower electronic states, in the DFT code (6 atoms): 118 s on 32 vCPUs (AMD EPYC).", "PBEsol relaxation of the crystal, with a search for lower electronic states, in the DFT code (6 atoms): 50 s on 32 vCPUs (AMD EPYC 9755).", "RPBE relaxation of the crystal, with a search for lower electronic states, in the DFT code (6 atoms): 51 s on 32 vCPUs (Intel Xeon).", "r²SCAN Fermi surface, in the DFT code (6 atoms): 9 s on 16 vCPUs (AMD EPYC 9R45).", "PBEsol Fermi surface, in the DFT code (6 atoms): 19 s on 16 vCPUs (AMD EPYC 9755).", "RPBE Fermi surface, in the DFT code (6 atoms): 11 s on 16 vCPUs (AMD EPYC 9755).", "r²SCAN with spin–orbit coupling Fermi surface, in the DFT code (6 atoms): 33 s on 16 vCPUs (Intel Xeon 6975P-C).", "LAK Fermi surface, in the DFT code (6 atoms): 15 s on 16 vCPUs (Intel Xeon 6975P-C).", "TASK Fermi surface, in the DFT code (6 atoms): 22 s on 16 vCPUs (Intel Xeon Platinum 8259CL).", "HSE06 Fermi surface, in the DFT code (6 atoms): 52 s on 16 vCPUs (Intel Xeon 6975P-C).", "HSE06 Fermi surface after a search for lower electronic states, in the DFT code (6 atoms): 856 s on 16 vCPUs (AMD EPYC 9755)."]}